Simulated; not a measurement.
{"series": "Si at the grain boundaries of Mo (bcc)", "what_changes": "the boundary", "about": "These values are gathered from the members' own records, and the series may have further members that aren't given here. A pair of members is compared in the methods that have both. The methods disagree on it if two put it in opposite orders, each by more than any stated margin, and it's otherwise too close to tell if one is within that margin. Signs are counted likewise. A percentage is null where the mean size is within the margin. Agreement between methods doesn't show that they're right.", "quantities": [{"quantity": "segregation energy, in eV: the guest's lowest form at the boundary less its lowest in the bulk, so negative where it's bound", "methods_and_checks": ["r²SCAN relaxations, from a learned potential's search, with the other methods as single points on those structures, scaled to their own lattices. They're at 0 K, with one guest in a small periodic cell. In our tests on 14 cases in metals, twice the area moved the lowest segregation energy by 0.04 eV on average (6% of the mean size, and at most 0.20 eV), and the change in the work of separation by 0.05 eV on average (5% of the mean size, and at most 0.39 eV). Harder searches on other potentials found a form over 0.05 eV lower, in the bulk or at the boundary, in none of 40 random cases, and on the faces in 1 of 40. This sort missed its lab check, of segregation energies in metals. Differences between guests' enthalpies in one metal were off by 0.43 eV, or 139% of their measured size. The median of three of our higher-energy boundaries stood for a polycrystal. Ours is the lowest site's energy at 0 K, while a measurement is made hot, and averages over many sites."], "members": [{"member": "Σ3 (112)[1-10] symmetric tilt boundary", "r²SCAN": -0.19, "PBEsol": -0.15, "RPBE": -0.18}, {"member": "Σ3 (110) twist boundary", "r²SCAN": -0.13, "PBEsol": -0.11, "RPBE": -0.13}, {"member": "Σ5 (310)[001] symmetric tilt boundary", "r²SCAN": -0.58, "PBEsol": -0.48, "RPBE": -0.53}, {"member": "Σ13 (431)[-111] symmetric tilt boundary", "r²SCAN": -0.77, "PBEsol": -0.7, "RPBE": -0.7}, {"member": "Σ11 (332)[1-10] symmetric tilt boundary", "r²SCAN": -0.68, "PBEsol": -0.51, "RPBE": -0.57}, {"member": "Σ13 (510)[001] symmetric tilt boundary", "r²SCAN": -1.05, "PBEsol": -0.88, "RPBE": -0.98}, {"member": "Σ7 (321)[-111] symmetric tilt boundary", "r²SCAN": -1.01, "PBEsol": -0.92, "RPBE": -0.91}, {"member": "Σ3 (111)[1-10] symmetric tilt boundary", "r²SCAN": -0.96, "PBEsol": -0.81, "RPBE": -0.86}, {"member": "Σ11 (113)[1-10] symmetric tilt boundary", "r²SCAN": -1.39, "PBEsol": -1.25, "RPBE": -1.26}, {"member": "Σ17 (530)[001] symmetric tilt boundary", "r²SCAN": -0.64, "PBEsol": -0.51, "RPBE": -0.57}, {"member": "Σ9 (114)[1-10] symmetric tilt boundary", "r²SCAN": -1.32, "PBEsol": -1.2, "RPBE": -1.18}, {"member": "Σ19 (116)[1-10] symmetric tilt boundary", "r²SCAN": -1.62, "PBEsol": -1.51, "RPBE": -1.49}, {"member": "Σ5 (210)[001] symmetric tilt boundary", "r²SCAN": -1.4, "PBEsol": -1.27, "RPBE": -1.35}, {"member": "Σ9 (221)[1-10] symmetric tilt boundary", "r²SCAN": -1.44, "PBEsol": -1.24, "RPBE": -1.29}, {"member": "Σ5 (001) twist boundary", "r²SCAN": -0.97, "PBEsol": -0.8, "RPBE": -0.87}], "agreement": {"margin": 0.05, "all methods": {"on_each_member's_sign": {"agree": 15, "disagree": 0}, "on_each_pair's_order": {"agree": 92, "disagree": 0, "too_close_to_tell": 13}}, "PBEsol against r²SCAN": {"on_each_member's_sign": {"agree": 15, "disagree": 0}, "on_each_pair's_order": {"agree": 92, "disagree": 0, "too_close_to_tell": 13}, "mean_difference": 0.121, "mean_absolute_difference_as_percent_of_the_mean_size": 12.8, "mean_absolute_difference_in_changes_between_members_as_percent_of_their_mean_size": 11.2}, "RPBE against r²SCAN": {"on_each_member's_sign": {"agree": 15, "disagree": 0}, "on_each_pair's_order": {"agree": 94, "disagree": 0, "too_close_to_tell": 11}, "mean_difference": 0.0853, "mean_absolute_difference_as_percent_of_the_mean_size": 9.0, "mean_absolute_difference_in_changes_between_members_as_percent_of_their_mean_size": 10.0}}}, {"quantity": "change in the ideal work of separation, in eV for each guest, when the boundary is parted into two free faces, with the guest in its lowest form on or just under either face", "methods_and_checks": ["r²SCAN relaxations, from a learned potential's search, with the other methods as single points on those structures, scaled to their own lattices. They're at 0 K, with one guest in a small periodic cell. In our tests on 14 cases in metals, twice the area moved the lowest segregation energy by 0.04 eV on average (6% of the mean size, and at most 0.20 eV), and the change in the work of separation by 0.05 eV on average (5% of the mean size, and at most 0.39 eV). Harder searches on other potentials found a form over 0.05 eV lower, in the bulk or at the boundary, in none of 40 random cases, and on the faces in 1 of 40. This sort passed its lab check, of the sign of a guest's effect on cohesion in metals. Most of those measurements are loose, and the size of the change is unchecked."], "members": [{"member": "Σ3 (112)[1-10] symmetric tilt boundary", "r²SCAN": -1.25, "PBEsol": -1.16, "RPBE": -1.13}, {"member": "Σ3 (110) twist boundary", "r²SCAN": -1.01, "PBEsol": -0.96, "RPBE": -0.94}, {"member": "Σ5 (310)[001] symmetric tilt boundary", "r²SCAN": -1.02, "PBEsol": -0.95, "RPBE": -0.95}, {"member": "Σ13 (431)[-111] symmetric tilt boundary", "r²SCAN": -0.77, "PBEsol": -0.72, "RPBE": -0.71}, {"member": "Σ11 (332)[1-10] symmetric tilt boundary", "r²SCAN": -0.66, "PBEsol": -0.76, "RPBE": -0.68}, {"member": "Σ13 (510)[001] symmetric tilt boundary", "r²SCAN": -0.75, "PBEsol": -0.73, "RPBE": -0.66}, {"member": "Σ7 (321)[-111] symmetric tilt boundary", "r²SCAN": -0.53, "PBEsol": -0.48, "RPBE": -0.49}, {"member": "Σ3 (111)[1-10] symmetric tilt boundary", "r²SCAN": -0.23, "PBEsol": -0.29, "RPBE": -0.25}, {"member": "Σ11 (113)[1-10] symmetric tilt boundary", "r²SCAN": -0.28, "PBEsol": -0.26, "RPBE": -0.25}, {"member": "Σ17 (530)[001] symmetric tilt boundary", "r²SCAN": -1.12, "PBEsol": -1.06, "RPBE": -1.04}, {"member": "Σ9 (114)[1-10] symmetric tilt boundary", "r²SCAN": -0.47, "PBEsol": -0.43, "RPBE": -0.45}, {"member": "Σ19 (116)[1-10] symmetric tilt boundary", "r²SCAN": -0.12, "PBEsol": -0.04, "RPBE": -0.08}, {"member": "Σ5 (210)[001] symmetric tilt boundary", "r²SCAN": -0.37, "PBEsol": -0.32, "RPBE": -0.27}, {"member": "Σ9 (221)[1-10] symmetric tilt boundary", "r²SCAN": -0.01, "PBEsol": -0.15, "RPBE": -0.05}, {"member": "Σ5 (001) twist boundary", "note": "The host's moves on the faces count from a stored cell, which moves by up to 0.5 Å with no guest.", "r²SCAN": -0.9, "PBEsol": -0.94, "RPBE": -0.83}], "agreement": {"margin": 0.05, "all methods": {"on_each_member's_sign": {"agree": 13, "disagree": 0, "too_close_to_tell": 2}, "on_each_pair's_order": {"agree": 94, "disagree": 1, "too_close_to_tell": 10}}, "PBEsol against r²SCAN": {"on_each_member's_sign": {"agree": 13, "disagree": 0, "too_close_to_tell": 2}, "on_each_pair's_order": {"agree": 95, "disagree": 1, "too_close_to_tell": 9}, "mean_difference": 0.016, "mean_absolute_difference_as_percent_of_the_mean_size": 9.7, "mean_absolute_difference_in_changes_between_members_as_percent_of_their_mean_size": 16.3}, "RPBE against r²SCAN": {"on_each_member's_sign": {"agree": 14, "disagree": 0, "too_close_to_tell": 1}, "on_each_pair's_order": {"agree": 96, "disagree": 0, "too_close_to_tell": 9}, "mean_difference": 0.0473, "mean_absolute_difference_as_percent_of_the_mean_size": 9.2, "mean_absolute_difference_in_changes_between_members_as_percent_of_their_mean_size": 11.9}}}]}